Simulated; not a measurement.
{"material": "I4/mmm Ca₄Sb₂O(001) on C2/c Y₂MoO₆(100)", "family": "junctions of semiconductors and insulators", "design": {"substrate": "Y2MoO6", "film": "Ca4Sb2O", "fit": 1}, "method": "One abrupt interface between two stoichiometric slabs in vacuum, at 0 K, with the film strained to the substrate. Indices are on the axes of each space group's standard setting. Each crystal was relaxed beforehand in r²SCAN+rVV10 in VASP. The learned potential PET-MAD ranked its faces and endings, and with D3 chose the arrangement, and but for magnetic metals and some other magnets set the film's thinning and inner displacements and each slab's far face, which DFT holds as they are. r²SCAN+rVV10 in our DFT code (PAW, 480 eV, dipole correction) relaxed up to 6 Å on each side of the interface, and the same atoms of each slab alone, for up to three pairs of endings. The values are those of the pair with the highest work of separation less the cost of its two cuts, which is the potential's less what the bare slabs gain in DFT. Band edges are those of the unstrained bulk crystals in HSE06, plus any spin–orbit shift from r²SCAN in VASP, lined up by the atoms' potentials in each slab's middle, and followed to the interface along any field there.", "check_against_measurements": {"summary": "The valence offsets were compared with published measurements on 103 pairs, whatever face was measured, and the conduction offsets on 40, many of them derived from measured gaps. They were 0.91 and 0.93 eV off (root mean square). Half of the valence offsets were within 0.38 eV, but 19 missed by over 1 eV, and the worst by 3.9 eV. Sorted afterwards, those with a face that is said to be made neutral by a partly filled plane, or with a warning of a field, did no better than predicting no change, and those with a gap of over 6 eV were about 1.2 eV off. The work and the dipole are unchecked. About a fifth of the library was added after this comparison: most of its magnets, ordered alloys and semimetals, every crystal of over 24 atoms, and those with Pr, Nd or a noble gas.", "properties": {"valence offset": {"bar": "missed, with a mean error in a change of 0.92 eV, against a bar of 0.35 and 1.76 for predicting no change", "least_change_taken_as_resolved": "0.95 eV"}, "conduction offset": {"bar": "missed, with a mean error in a change of 0.70 eV, against a bar of 0.35 and 1.42 for predicting no change", "least_change_taken_as_resolved": "0.95 eV"}}}, "known_limit": "Our DFT code often warns that a k-mesh, which is shifted off Γ, lacks the crystal's symmetry. For 107 bulk crystals with that warning, the HSE06 gaps were within 0.1 eV of VASP's. Its effect on the slabs is untested.", "warnings": ["Only those faces of Y₂MoO₆ that have small cells were tried, so it may have one of lower energy.", "Nothing tests how far the two crystals would react in time, or whether this interface could be grown. Other faces, endings or oxygen contents can give very different values."], "substrate": {"formula": "Y2MoO6", "space_group": "C2/c", "lattice_lengths_A": [16.307, 10.98, 5.335], "face": "(100)", "cells_in_the_ending": 1, "outer_planes_before_relaxing": "O₄, Y₂Mo₂ at 1.1 Å, O₄ at 2.1 Å, O₄ at 2.5 Å", "on_the_relaxed_bare_face": "each element's outermost atom lies at a depth of 0.0 Å for O, 1.1 Å for Mo and 1.3 Å for Y", "hse06_gap_eV": 3.33, "r2scan_rvv10_gap_without_spin_orbit_coupling_eV": 2.3, "spin_orbit_coupling_included": true, "bare_ionisation_energy_eV": 6.96, "bare_electron_affinity_eV": 3.63}, "film": {"formula": "Ca4Sb2O", "space_group": "I4/mmm", "lattice_lengths_A": [4.679, 4.679, 16.253], "face": "(001)", "cells_in_the_ending": 1, "outer_planes_before_relaxing": "Ca, Sb at 0.4 Å, Ca₂O at 2.7 Å", "on_the_relaxed_bare_face": "each element's outermost atom lies at a depth of 0.0 Å for Ca, 0.2 Å for Sb and 2.4 Å for O", "note": "The lattice lengths are the unstrained crystal's, and the bare levels the strained film's.", "hse06_gap_eV": 1.36, "r2scan_rvv10_gap_without_spin_orbit_coupling_eV": 1.24, "spin_orbit_coupling_included": true, "bare_ionisation_energy_eV": 4.21, "bare_electron_affinity_eV": 2.84}, "fit": "5 cells of Ca₄Sb₂O(001) on 2 of Y₂MoO₆(100), with [120] along [001], in 117.2 Å² and 321 atoms; the film is strained by +5.0% and +2.0% in the plane and −1.7% along its normal", "values": {"valence_offset_eV": 2.57, "conduction_offset_eV": 0.61, "work_of_separation_J_per_m2": 1.01, "shortest_distance_across_A": 2.23, "interface_dipole_eV": -0.18, "alignment": "staggered (type II), with the lower conduction edge in Y₂MoO₆ and the higher valence edge in Ca₄Sb₂O"}, "standard_errors": {}, "definitions": {"valence_offset_eV": "The film's valence edge less the substrate's.", "conduction_offset_eV": "The film's conduction edge less the substrate's.", "work_of_separation_J_per_m2": "The energy to part the interface into two relaxed slabs, with the film still strained.", "shortest_distance_across_A": "The shortest distance between an atom of the substrate and one of the film.", "interface_dipole_eV": "How far joining raises the film's levels against the substrate's, from where a common vacuum level puts them."}, "search": ["the learned potential PET-MAD, with D3's dispersion, relaxed 32 placings, and has a work of separation of 1.10 J/m² for this one", "Y₂MoO₆ ends, before relaxing and in one cell of its face, in O₄, Y₂Mo₂ at 1.1 Å, O₄ at 2.1 Å, O₄ at 2.5 Å", "Ca₄Sb₂O ends, before relaxing and in one cell of its face, in Ca, Sb at 0.4 Å, Ca₂O at 2.7 Å"], "other_endings": [], "bonding": "shortest distance across 2.23 Å (Ca–O, the film's atom first); contacts within 1.17 times their covalent radii and 0.7 Å of both atoms' shortest: Ca–O 6.0 per nm² at 2.23–2.51 Å, Sb–Y 2.6 per nm² at 3.38–3.77 Å, Ca–Y 1.7 per nm² at 3.96–4.28 Å", "structure": {"cell_A": [[10.67, 0.0, 0.0], [0.0, 10.98, 0.0], [0.0, 0.0, 60.48]], "symbols": "O O O O Y Y Mo Mo O O O O O O O O Y Y Y Y O O O O O O O O Mo Mo Y Y O O O O O O O O Y Y Mo Mo O O O O O O O O Y Y Y Y O O O O O O O O Mo Mo Y Y O O O O O O O O Y Y Mo Mo O O O O O O O O Y Y Y Y O O O O O O O O Mo Mo Y Y O O O O O O O O Y Y Mo Mo O O O O O O O O Y Y Y Y O O O O O O O O Mo Mo Y Y O O O O O O O O Y Y Mo Mo O O O O O O O O Y Y Y Y O O O O O O O O Mo Mo Y Y O O O O O O O O Y Y Mo Mo O O O O O O O O Y Y Y Y O O O O O O O O Mo Mo Y Y O O O O Ca Sb Ca Ca O Sb Ca Ca Sb Ca Ca O Sb Ca Ca Sb Ca Ca O Sb Ca Ca Sb Ca Ca O Sb Ca Ca Sb Ca Ca O Sb Ca Ca Sb Ca Ca O Sb Ca Ca Sb Ca Ca O Sb Ca Ca Sb Ca Ca O Sb Ca Ca Sb Ca Ca O Sb Ca Ca Sb Ca Ca O Sb Ca Ca Sb Ca Ca O Sb Ca Ca Sb Ca Ca O Sb Ca Ca Sb Ca Ca O Sb Ca Ca Sb Ca Ca O Sb Ca Ca Sb Ca Ca O Sb Ca", "substrate_atoms": 216, "positions_from_the_learned_potential_A": [[0.94, 5.98, 7.31], [3.6, 5.01, 7.31], [2.69, 8.1, 7.41], [0.02, 2.88, 7.41], [4.08, 9.48, 8.6], [1.41, 1.5, 8.6], [1.72, 6.98, 8.42], [4.39, 4.0, 8.42], [0.35, 7.93, 9.22], [3.02, 3.05, 9.22], [0.26, 10.81, 9.42], [2.93, 0.17, 9.43], [2.49, 5.89, 9.69], [5.16, 5.09, 9.69], [3.06, 8.44, 10.05], [0.4, 2.54, 10.05], [4.23, 1.21, 11.0], [1.56, 9.77, 11.0], [4.27, 6.88, 10.95], [1.6, 4.1, 10.95], [2.84, 2.59, 12.1], [0.17, 8.39, 12.1], [3.38, 5.15, 12.23], [0.71, 5.83, 12.22], [0.27, 0.19, 12.38], [2.94, 10.79, 12.38], [0.08, 3.07, 12.62], [2.74, 7.91, 12.62], [4.01, 3.94, 13.38], [1.34, 7.04, 13.38], [1.73, 1.27, 13.6], [4.4, 9.71, 13.6], [2.78, 3.24, 14.54], [0.12, 7.74, 14.54], [4.83, 4.93, 14.63], [2.16, 6.05, 14.63], [3.52, 0.56, 15.08], [0.85, 10.42, 15.08], [0.23, 2.25, 15.18], [2.89, 8.73, 15.18], [1.28, 4.22, 16.12], [3.95, 6.76, 16.12], [4.33, 1.55, 16.34], [1.67, 9.43, 16.34], [2.94, 2.42, 17.1], [0.27, 8.56, 17.1], [2.73, 5.29, 17.31], [0.07, 5.69, 17.31], [4.98, 0.34, 17.49], [2.31, 10.64, 17.49], [0.18, 2.9, 17.6], [2.85, 8.08, 17.6], [1.45, 6.67, 18.73], [4.12, 4.31, 18.73], [1.45, 1.48, 18.73], [4.12, 9.5, 18.73], [0.05, 8.08, 19.86], [2.72, 2.9, 19.86], [0.59, 10.64, 19.97], [3.26, 0.34, 19.97], [2.83, 5.69, 20.15], [0.16, 5.29, 20.15], [2.63, 8.56, 20.37], [5.3, 2.42, 20.37], [1.23, 9.43, 21.12], [3.9, 1.55, 21.12], [4.28, 6.76, 21.34], [1.61, 4.22, 21.34], [0.0, 8.73, 22.28], [2.67, 2.25, 22.28], [2.04, 10.42, 22.38], [4.71, 0.56, 22.38], [0.74, 6.05, 22.83], [3.4, 4.93, 22.83], [2.78, 7.74, 22.93], [0.11, 3.24, 22.93], [3.83, 9.71, 23.86], [1.17, 1.27, 23.86], [1.55, 7.04, 24.09], [4.22, 3.94, 24.09], [0.16, 7.9, 24.85], [2.82, 3.08, 24.84], [5.27, 10.77, 25.14], [2.61, 0.21, 25.15], [2.22, 5.84, 25.23], [4.9, 5.14, 25.22], [2.73, 8.41, 25.39], [0.07, 2.58, 25.38], [4.03, 1.16, 26.53], [1.35, 9.81, 26.5], [4.01, 6.91, 26.41], [1.36, 4.04, 26.45], [2.65, 2.59, 27.59], [5.28, 8.33, 27.56], [3.14, 5.12, 27.61], [0.48, 5.93, 27.69], [10.65, 0.2, 28.08], [2.66, 10.79, 28.13], [5.3, 3.06, 28.33], [2.59, 7.92, 28.22], [3.84, 4.02, 28.86], [1.1, 7.13, 28.9], [1.49, 1.44, 29.03], [4.16, 9.45, 28.99], [2.74, 3.22, 30.05], [5.73, 7.99, 30.07], [4.4, 5.21, 30.0], [1.77, 6.04, 30.07], [6.27, 5.98, 7.31], [8.94, 5.01, 7.31], [8.02, 8.1, 7.41], [5.35, 2.88, 7.41], [9.41, 9.48, 8.6], [6.74, 1.5, 8.6], [7.06, 6.98, 8.42], [9.72, 4.0, 8.42], [5.69, 7.93, 9.22], [8.35, 3.05, 9.22], [5.59, 10.81, 9.42], [8.26, 0.17, 9.43], [7.83, 5.89, 9.69], [10.49, 5.09, 9.69], [8.4, 8.44, 10.05], [5.73, 2.54, 10.05], [9.56, 1.21, 11.0], [6.9, 9.77, 11.0], [9.6, 6.88, 10.95], [6.93, 4.1, 10.95], [8.17, 2.59, 12.1], [5.5, 8.39, 12.1], [8.71, 5.15, 12.23], [6.04, 5.83, 12.22], [5.61, 0.19, 12.38], [8.28, 10.79, 12.38], [5.41, 3.07, 12.62], [8.08, 7.91, 12.62], [9.35, 3.94, 13.38], [6.68, 7.04, 13.38], [7.06, 1.27, 13.6], [9.73, 9.71, 13.6], [8.12, 3.24, 14.54], [5.45, 7.74, 14.54], [10.16, 4.93, 14.63], [7.49, 6.05, 14.63], [8.85, 0.56, 15.08], [6.19, 10.42, 15.08], [5.56, 2.25, 15.18], [8.23, 8.73, 15.18], [6.62, 4.22, 16.12], [9.28, 6.76, 16.12], [9.67, 1.55, 16.34], [7.0, 9.43, 16.34], [8.27, 2.42, 17.1], [5.6, 8.56, 17.1], [8.07, 5.29, 17.31], [5.4, 5.69, 17.31], [10.31, 0.34, 17.49], [7.64, 10.64, 17.49], [5.52, 2.9, 17.6], [8.18, 8.08, 17.6], [6.78, 6.67, 18.73], [9.45, 4.31, 18.73], [6.78, 1.48, 18.73], [9.45, 9.5, 18.73], [5.38, 8.08, 19.86], [8.05, 2.9, 19.86], [5.92, 10.64, 19.97], [8.59, 0.34, 19.97], [8.17, 5.69, 20.15], [5.5, 5.29, 20.15], [7.96, 8.56, 20.37], [10.63, 2.42, 20.37], [6.56, 9.43, 21.12], [9.23, 1.55, 21.12], [9.62, 6.76, 21.34], [6.95, 4.22, 21.34], [5.34, 8.73, 22.28], [8.0, 2.25, 22.28], [7.38, 10.42, 22.38], [10.05, 0.56, 22.38], [6.07, 6.05, 22.83], [8.74, 4.93, 22.83], [8.11, 7.74, 22.93], [5.45, 3.24, 22.93], [9.17, 9.71, 23.86], [6.5, 1.27, 23.86], [6.89, 7.04, 24.09], [9.56, 3.94, 24.09], [5.49, 7.91, 24.84], [8.16, 3.06, 24.84], [10.61, 10.77, 25.13], [7.95, 0.2, 25.1], [7.56, 5.84, 25.23], [10.23, 5.13, 25.23], [8.07, 8.4, 25.38], [5.39, 2.57, 25.4], [9.34, 1.2, 26.47], [6.68, 9.78, 26.45], [9.36, 6.92, 26.43], [6.69, 4.04, 26.44], [7.92, 2.59, 27.57], [10.58, 8.4, 27.59], [8.46, 5.11, 27.66], [5.79, 5.82, 27.65], [5.32, 0.12, 28.16], [7.98, 10.84, 27.96], [10.65, 3.07, 28.2], [7.97, 7.92, 28.18], [9.21, 3.96, 28.87], [6.56, 6.98, 28.82], [6.87, 1.42, 29.01], [9.42, 9.61, 28.96], [8.4, 2.83, 30.09], [0.24, 8.24, 30.11], [9.91, 5.07, 29.96], [7.25, 5.9, 30.01], [8.85, 2.49, 53.17], [7.78, 10.17, 52.95], [8.85, 7.98, 50.72], [5.65, 9.08, 50.72], [6.71, 6.88, 50.77], [7.78, 10.18, 48.52], [6.72, 6.88, 48.12], [7.78, 10.18, 45.35], [6.72, 6.88, 44.94], [5.65, 9.08, 42.74], [8.85, 7.98, 42.74], [7.78, 10.18, 42.74], [6.71, 6.88, 40.53], [7.78, 10.18, 40.12], [8.85, 2.49, 37.36], [7.78, 10.18, 36.95], [6.76, 1.4, 34.79], [9.92, 0.28, 34.7], [8.87, 2.47, 34.82], [7.85, 10.25, 32.21], [6.53, 6.82, 31.96], [0.32, 9.08, 53.17], [9.91, 5.78, 52.95], [0.32, 3.59, 50.72], [7.78, 4.68, 50.72], [8.85, 2.49, 50.77], [9.92, 5.78, 48.52], [8.85, 2.49, 48.12], [9.92, 5.78, 45.35], [8.85, 2.49, 44.94], [7.78, 4.69, 42.74], [0.31, 3.59, 42.74], [9.92, 5.78, 42.74], [8.85, 2.49, 40.53], [9.92, 5.78, 40.12], [0.31, 9.08, 37.36], [9.92, 5.78, 36.95], [8.81, 7.99, 34.75], [1.42, 6.86, 34.81], [0.28, 9.07, 34.82], [9.92, 5.77, 32.84], [8.84, 2.59, 32.26], [4.58, 0.29, 53.17], [3.51, 7.98, 52.95], [4.58, 5.78, 50.72], [1.38, 6.88, 50.72], [2.45, 4.68, 50.77], [3.51, 7.98, 48.52], [2.45, 4.69, 48.12], [3.51, 7.98, 45.35], [2.45, 4.69, 44.94], [1.38, 6.88, 42.74], [4.58, 5.78, 42.74], [3.51, 7.98, 42.74], [2.45, 4.69, 40.53], [3.51, 7.98, 40.12], [4.58, 0.29, 37.36], [3.51, 7.98, 36.95], [2.41, 10.18, 34.79], [5.65, 9.05, 34.74], [4.6, 0.3, 34.77], [3.49, 8.14, 32.53], [2.71, 4.8, 31.72], [6.72, 6.88, 53.17], [5.65, 3.59, 52.95], [6.72, 1.39, 50.72], [3.52, 2.49, 50.72], [4.58, 0.29, 50.77], [5.65, 3.59, 48.52], [4.58, 0.29, 48.12], [5.65, 3.59, 45.35], [4.58, 0.29, 44.94], [3.51, 2.49, 42.74], [6.71, 1.39, 42.74], [5.65, 3.59, 42.74], [4.58, 0.29, 40.53], [5.65, 3.59, 40.12], [6.72, 6.88, 37.36], [5.65, 3.59, 36.95], [4.58, 5.78, 34.77], [7.75, 4.69, 34.8], [6.68, 6.9, 34.87], [5.67, 3.49, 32.6], [4.56, 0.39, 32.47], [2.45, 4.68, 53.17], [1.38, 1.39, 52.95], [2.45, 10.17, 50.72], [9.92, 0.29, 50.72], [0.31, 9.08, 50.77], [1.38, 1.39, 48.52], [0.31, 9.08, 48.12], [1.38, 1.39, 45.35], [0.31, 9.08, 44.94], [9.92, 0.29, 42.74], [2.45, 10.18, 42.74], [1.38, 1.39, 42.74], [0.31, 9.08, 40.53], [1.38, 1.39, 40.12], [2.45, 4.69, 37.36], [1.38, 1.39, 36.95], [0.37, 3.56, 34.74], [3.5, 2.56, 34.78], [2.48, 4.69, 34.99], [1.33, 1.26, 32.4], [0.38, 8.89, 32.27]], "relaxed_positions_A": [[0.94, 5.98, 7.31], [3.6, 5.01, 7.31], [2.69, 8.1, 7.41], [0.02, 2.88, 7.41], [4.08, 9.48, 8.6], [1.41, 1.5, 8.6], [1.72, 6.98, 8.42], [4.39, 4.0, 8.42], [0.35, 7.93, 9.22], [3.02, 3.05, 9.22], [0.26, 10.81, 9.42], [2.93, 0.17, 9.43], [2.49, 5.89, 9.69], [5.16, 5.09, 9.69], [3.06, 8.44, 10.05], [0.4, 2.54, 10.05], [4.23, 1.21, 11.0], [1.56, 9.77, 11.0], [4.27, 6.88, 10.95], [1.6, 4.1, 10.95], [2.84, 2.59, 12.1], [0.17, 8.39, 12.1], [3.38, 5.15, 12.23], [0.71, 5.83, 12.22], [0.27, 0.19, 12.38], [2.94, 10.79, 12.38], [0.08, 3.07, 12.62], [2.74, 7.91, 12.62], [4.01, 3.94, 13.38], [1.34, 7.04, 13.38], [1.73, 1.27, 13.6], [4.4, 9.71, 13.6], [2.78, 3.24, 14.54], [0.12, 7.74, 14.54], [4.83, 4.93, 14.63], [2.16, 6.05, 14.63], [3.52, 0.56, 15.08], [0.85, 10.42, 15.08], [0.23, 2.25, 15.18], [2.89, 8.73, 15.18], [1.28, 4.22, 16.12], [3.95, 6.76, 16.12], [4.33, 1.55, 16.34], [1.67, 9.43, 16.34], [2.94, 2.42, 17.1], [0.27, 8.56, 17.1], [2.73, 5.29, 17.31], [0.07, 5.69, 17.31], [4.98, 0.34, 17.49], [2.31, 10.64, 17.49], [0.18, 2.9, 17.6], [2.85, 8.08, 17.6], [1.45, 6.67, 18.73], [4.12, 4.31, 18.73], [1.45, 1.48, 18.73], [4.12, 9.5, 18.73], [0.05, 8.08, 19.86], [2.72, 2.9, 19.86], [0.59, 10.64, 19.97], [3.26, 0.34, 19.97], [2.83, 5.69, 20.15], [0.16, 5.29, 20.15], [2.63, 8.56, 20.37], [5.3, 2.42, 20.37], [1.23, 9.43, 21.12], [3.9, 1.55, 21.12], [4.28, 6.76, 21.34], [1.61, 4.22, 21.34], [0.0, 8.73, 22.28], [2.67, 2.25, 22.28], [2.04, 10.42, 22.38], [4.71, 0.56, 22.38], [0.74, 6.05, 22.83], [3.4, 4.93, 22.83], [2.78, 7.74, 22.93], [0.11, 3.24, 22.93], [3.83, 9.71, 23.86], [1.17, 1.27, 23.86], [1.55, 7.04, 24.09], [4.22, 3.94, 24.09], [0.15, 7.9, 24.83], [2.81, 3.08, 24.82], [5.29, 10.77, 25.12], [2.63, 0.21, 25.12], [2.22, 5.83, 25.21], [4.9, 5.15, 25.21], [2.72, 8.41, 25.37], [0.07, 2.58, 25.35], [4.04, 1.16, 26.54], [1.36, 9.81, 26.51], [4.0, 6.92, 26.43], [1.35, 4.05, 26.46], [2.64, 2.58, 27.54], [5.26, 8.36, 27.54], [3.14, 5.11, 27.59], [0.5, 5.95, 27.63], [10.68, 0.19, 28.04], [2.69, 10.79, 28.09], [5.28, 3.05, 28.29], [2.58, 7.95, 28.2], [3.83, 4.03, 28.85], [1.11, 7.13, 28.88], [1.51, 1.44, 29.01], [4.18, 9.45, 29.01], [2.68, 3.24, 30.0], [5.72, 7.95, 30.04], [4.42, 5.18, 30.0], [1.8, 6.07, 30.05], [6.27, 5.98, 7.31], [8.94, 5.01, 7.31], [8.02, 8.1, 7.41], [5.35, 2.88, 7.41], [9.41, 9.48, 8.6], [6.74, 1.5, 8.6], [7.06, 6.98, 8.42], [9.72, 4.0, 8.42], [5.69, 7.93, 9.22], [8.35, 3.05, 9.22], [5.59, 10.81, 9.42], [8.26, 0.17, 9.43], [7.83, 5.89, 9.69], [10.49, 5.09, 9.69], [8.4, 8.44, 10.05], [5.73, 2.54, 10.05], [9.56, 1.21, 11.0], [6.9, 9.77, 11.0], [9.6, 6.88, 10.95], [6.93, 4.1, 10.95], [8.17, 2.59, 12.1], [5.5, 8.39, 12.1], [8.71, 5.15, 12.23], [6.04, 5.83, 12.22], [5.61, 0.19, 12.38], [8.28, 10.79, 12.38], [5.41, 3.07, 12.62], [8.08, 7.91, 12.62], [9.35, 3.94, 13.38], [6.68, 7.04, 13.38], [7.06, 1.27, 13.6], [9.73, 9.71, 13.6], [8.12, 3.24, 14.54], [5.45, 7.74, 14.54], [10.16, 4.93, 14.63], [7.49, 6.05, 14.63], [8.85, 0.56, 15.08], [6.19, 10.42, 15.08], [5.56, 2.25, 15.18], [8.23, 8.73, 15.18], [6.62, 4.22, 16.12], [9.28, 6.76, 16.12], [9.67, 1.55, 16.34], [7.0, 9.43, 16.34], [8.27, 2.42, 17.1], [5.6, 8.56, 17.1], [8.07, 5.29, 17.31], [5.4, 5.69, 17.31], [10.31, 0.34, 17.49], [7.64, 10.64, 17.49], [5.52, 2.9, 17.6], [8.18, 8.08, 17.6], [6.78, 6.67, 18.73], [9.45, 4.31, 18.73], [6.78, 1.48, 18.73], [9.45, 9.5, 18.73], [5.38, 8.08, 19.86], [8.05, 2.9, 19.86], [5.92, 10.64, 19.97], [8.59, 0.34, 19.97], [8.17, 5.69, 20.15], [5.5, 5.29, 20.15], [7.96, 8.56, 20.37], [10.63, 2.42, 20.37], [6.56, 9.43, 21.12], [9.23, 1.55, 21.12], [9.62, 6.76, 21.34], [6.95, 4.22, 21.34], [5.34, 8.73, 22.28], [8.0, 2.25, 22.28], [7.38, 10.42, 22.38], [10.05, 0.56, 22.38], [6.07, 6.05, 22.83], [8.74, 4.93, 22.83], [8.11, 7.74, 22.93], [5.45, 3.24, 22.93], [9.17, 9.71, 23.86], [6.5, 1.27, 23.86], [6.89, 7.04, 24.09], [9.56, 3.94, 24.09], [5.49, 7.91, 24.83], [8.16, 3.07, 24.84], [10.63, 10.77, 25.11], [7.96, 0.2, 25.08], [7.56, 5.84, 25.21], [10.23, 5.14, 25.22], [8.06, 8.4, 25.36], [5.39, 2.57, 25.38], [9.34, 1.21, 26.47], [6.69, 9.78, 26.48], [9.35, 6.92, 26.45], [6.68, 4.04, 26.46], [7.91, 2.59, 27.55], [10.57, 8.42, 27.55], [8.44, 5.12, 27.63], [5.77, 5.83, 27.63], [5.35, 0.13, 28.14], [8.0, 10.86, 27.94], [10.63, 3.05, 28.14], [7.96, 7.94, 28.14], [9.21, 3.96, 28.84], [6.57, 6.96, 28.81], [6.87, 1.43, 29.02], [9.43, 9.62, 28.96], [8.42, 2.85, 30.07], [0.22, 8.24, 30.08], [9.97, 5.1, 29.85], [7.28, 5.88, 29.99], [8.85, 2.48, 53.14], [7.77, 10.17, 52.92], [8.85, 7.97, 50.69], [5.64, 9.07, 50.7], [6.71, 6.87, 50.74], [7.78, 10.17, 48.49], [6.71, 6.88, 48.09], [7.78, 10.17, 45.32], [6.71, 6.88, 44.92], [5.64, 9.07, 42.71], [8.84, 7.97, 42.71], [7.78, 10.17, 42.71], [6.71, 6.88, 40.5], [7.78, 10.17, 40.09], [8.84, 2.48, 37.33], [7.78, 10.17, 36.92], [6.74, 1.41, 34.78], [9.91, 0.27, 34.68], [8.87, 2.46, 34.77], [7.78, 10.29, 32.15], [6.54, 6.77, 31.95], [0.31, 9.07, 53.14], [9.91, 5.78, 52.92], [0.31, 3.58, 50.69], [7.78, 4.68, 50.7], [8.84, 2.48, 50.74], [9.91, 5.78, 48.49], [8.84, 2.48, 48.09], [9.91, 5.78, 45.32], [8.84, 2.48, 44.92], [7.78, 4.68, 42.71], [0.31, 3.58, 42.71], [9.91, 5.78, 42.71], [8.84, 2.48, 40.5], [9.91, 5.78, 40.09], [0.31, 9.07, 37.33], [9.91, 5.78, 36.92], [8.82, 7.95, 34.72], [1.4, 6.83, 34.77], [0.28, 9.07, 34.76], [9.91, 5.77, 32.73], [8.84, 2.6, 32.25], [4.58, 0.29, 53.14], [3.51, 7.97, 52.92], [4.58, 5.78, 50.69], [1.37, 6.87, 50.7], [2.44, 4.68, 50.74], [3.51, 7.97, 48.49], [2.44, 4.68, 48.09], [3.51, 7.97, 45.32], [2.44, 4.68, 44.92], [1.37, 6.88, 42.71], [4.57, 5.78, 42.71], [3.51, 7.97, 42.71], [2.44, 4.68, 40.5], [3.51, 7.97, 40.09], [4.57, 0.29, 37.33], [3.51, 7.97, 36.92], [2.41, 10.16, 34.78], [5.65, 9.04, 34.73], [4.59, 0.29, 34.76], [3.52, 8.15, 32.49], [2.63, 4.78, 31.72], [6.71, 6.87, 53.14], [5.64, 3.58, 52.92], [6.71, 1.38, 50.69], [3.51, 2.48, 50.7], [4.57, 0.29, 50.74], [5.64, 3.58, 48.49], [4.57, 0.29, 48.09], [5.64, 3.58, 45.32], [4.57, 0.29, 44.92], [3.51, 2.48, 42.71], [6.71, 1.39, 42.71], [5.64, 3.58, 42.71], [4.57, 0.29, 40.5], [5.64, 3.58, 40.09], [6.71, 6.88, 37.33], [5.64, 3.58, 36.92], [4.57, 5.77, 34.73], [7.75, 4.7, 34.76], [6.68, 6.89, 34.82], [5.65, 3.46, 32.57], [4.55, 0.37, 32.46], [2.44, 4.68, 53.14], [1.37, 1.38, 52.92], [2.44, 10.17, 50.69], [9.91, 0.29, 50.7], [0.31, 9.07, 50.74], [1.37, 1.38, 48.49], [0.31, 9.07, 48.09], [1.37, 1.38, 45.32], [0.31, 9.07, 44.92], [9.91, 0.29, 42.71], [2.44, 10.17, 42.71], [1.37, 1.39, 42.71], [0.31, 9.07, 40.5], [1.37, 1.39, 40.09], [2.44, 4.68, 37.33], [1.37, 1.39, 36.92], [0.34, 3.59, 34.72], [3.49, 2.55, 34.76], [2.46, 4.68, 34.93], [1.35, 1.23, 32.38], [0.39, 8.89, 32.25]], "largest_force_eV_per_A": 0.053}, "run_times": ["structure search with the learned potential PET-MAD and D3 (321 atoms): 722 s on 16 vCPUs (AMD EPYC).", "r²SCAN+rVV10 potentials and edges of a bulk crystal in our DFT code, 2 runs (7 to 36 atoms): 9 to 29 s each on 16 vCPUs (AMD EPYC, Intel Xeon).", "HSE06 band edges of a bulk crystal in our DFT code (36 atoms): 14 s on 60 vCPUs (AMD EPYC).", "HSE06 band edges of a bulk crystal in our DFT code (7 atoms): 9 s on 16 vCPUs (AMD EPYC).", "r²SCAN+rVV10 relaxation of a slab in our DFT code, 3 runs (105 to 321 atoms): 96 to 1,751 s each on 16 vCPUs (AMD EPYC, Intel Xeon).", "r²SCAN+rVV10 single point of a slab in our DFT code, 3 runs (105 to 321 atoms): 72 to 464 s each on 16 vCPUs (AMD EPYC)."]}